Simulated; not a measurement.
{"formula": "Ba2Si2O5(OH)2·H2O", "space_group": "Fdd2", "property": "orbital make-up of the electronic states", "method": {"name": "r²SCAN, with Löwdin's projections of the states", "program": "our DFT code", "known_error": "In our tests on 61 crystals, our DFT code and VASP agreed within 0.05 eV on a centre and 1 point on a share nine times in ten, but another choice of orbitals often changes a share by 10 to 60% of itself, and typically moves a centre by 0.1 eV, or by 0.3 for an early metal's d and 0.7 for a metal's p."}, "notes": ["Our DFT code projects the states on free atoms' orbitals, made orthogonal by Löwdin's method, and our own script averages over energy, so counts and shares are approximate.", "A shell's centre is the mean energy of the middle 80% of its filled states, over all its element's atoms, and its marks are the means around their 10% and 90% points. Its count includes its share of the bonds, so a formally empty shell has one too.", "What a shell has below the lowest energy that is counted, as in the 2s bands of N, O and F, is left out, so its count can be short.", "Energies are from the valence-band top, and states are counted down to −12 eV, or −17 for Ba 5p. A shell may have gaps between its marks, so its centre is a mean and needn't be a level. Weight in a distant band can pull a mark far out, and the centre too.", "The shares of the highest filled and the lowest empty state are means over any states that are degenerate with them. Those within 0.3 eV can differ, since a flatter band nearby can outweigh that state.", "The empty d shell of Ba is projected on for the shares, and not for the counts.", "The d shell of Ba is wide enough to take in part of the neighbours' states, so its weight in the filled states can be too high.", "These states are calculated without spin–orbit coupling, which would split Ba 5p.", "The remaining notes are on the crystal's structure and ground state.", "The gap in r²SCAN is typically 20 to 30% too narrow, by our tests."], "caution": "Some of these results are doubtful; see the notes after them.", "structure": {"cell": {"a": 12.354, "b": 21.265, "c": 6.334}, "sites": [["Ba", "16b", 0.0745, 0.1764, 0], ["H", "16b", 0.0306, 0.3293, 0.9676], ["H", "16b", 0.0396, 0.0283, 0.087], ["Si", "16b", 0.0734, 0.0652, 0.4935], ["O", "8a", 0, 0, 0.5115], ["O", "8a", 0, 0, 0.9893], ["O", "16b", 0.0145, 0.1208, 0.622], ["O", "16b", 0.0601, 0.2968, 0.8634], ["O", "16b", 0.1026, 0.08, 0.2522]], "relaxed_in": "r²SCAN", "starting_structure": "a guess, made by putting other elements into another crystal's structure, and relaxing or resizing it with learned potentials"}, "values": {"filled_shells": {"Ba 5p": {"electrons_per_atom": 5.9, "centre_eV": -9.85, "lower_mark_eV": -10.0, "upper_mark_eV": -8.6}, "H 1s": {"electrons_per_atom": 0.4, "centre_eV": -6.1, "lower_mark_eV": -7.2, "upper_mark_eV": -3.4}, "Si 3p": {"electrons_per_atom": 0.9, "centre_eV": -3.73, "lower_mark_eV": -7.2, "upper_mark_eV": -1.2}, "O 2p": {"electrons_per_atom": 5.2, "centre_eV": -2.18, "lower_mark_eV": -6.2, "upper_mark_eV": -0.3}}, "shares_within_0.3_eV_of_the_valence_band_top_percent": {"O 2p": 94, "Ba 5d": 2, "the rest": 3}, "shares_within_0.3_eV_of_the_conduction_band_bottom_percent": {"H 1s": 5, "O 2p": 2, "Ba 5d": 2, "the rest": 90}, "shares_of_the_highest_filled_state_percent": {"O 2p": 96, "Ba 5d": 1, "the rest": 2}, "shares_of_the_lowest_empty_state_percent": {"H 1s": 5, "Ba 5d": 2, "O 2p": 1, "the rest": 93}}, "ground_state": {"method": "r²SCAN", "program": "our DFT code", "energy_above_hull_meV_per_atom": 2, "magnetic_order": "none"}, "notes_on_the_results": {"notes": ["The highest energy at which Ba 5p holds most of the states is −9.64 eV, and the next band begins 1.50 eV above that.", "The rest of the states lies in shells that aren't named, such as most elements' outer s, or in no orbital, as between the atoms. At the conduction-band bottom it is so large that the named shells are a poor description. Most metals' empty p shells aren't projected on, so their neighbours' counts and shares take in part of that weight."]}, "run_times": {"this_property": ["Our DFT code, r²SCAN single point with density of states, 2 runs (32 atoms, 5×5×5 k-mesh, 10×10×10 k-mesh for the density of states): 3.4 to 4.3 min each on 16 vCPUs (Intel Xeon).", "Of these, the runs added for the analysis of the shells (methods run: r²SCAN) used 69 vCPU-minutes.", "Of these, the runs added for the analysis of the band edges (methods run: r²SCAN) used 54 vCPU-minutes.", "A calculation may also rest on runs that weren't added for it."]}}